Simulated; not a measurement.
{"property": "ideal tensile strength", "host": "BeSe", "host_structure": "zinc-blende", "load": "tension along [1 0 0]", "series": ["Ideal strengths of zinc-blende BeSe", "The ideal strength of zinc-blende crystals in tension along [1 0 0]"], "definition": "The crystal is stretched along [1 0 0], which is z, with its atoms and the other five stresses relaxed. The x axis is along [0 1 0]. The ideal strength is the first peak of the true stress against the engineering strain, along a path that keeps the cell's periodicity and the symmetry that the load leaves. It is an upper bound for a crystal with no defects, and real ones usually fail far below it.", "method": "r²SCAN, PBEsol and RPBE each relaxed the crystal and followed its own path, in VASP 6.6.1 (a patched build), in a cell of 2 atoms with 8,000 k-points and Gaussian smearing of 0.1 eV. All values are from plane waves to 600 eV and the PAW datasets Be and Se_GW. Stresses were corrected for the basis's Pulay stress. An optimiser of ours relaxed whatever the load's symmetry leaves free, until what was left should change the stress by about 1% or 0.02 GPa, though a point, even the peak, can be some 6% high where the crystal is about to give way. The highest point was then nudged, within that symmetry, and relaxed again more tightly. A fall of under 2% or 0.03 GPa isn't counted as a peak. The peak is the highest calculated point, so its strain can be off by half a step, and its stress can be about 2% low. HSE06 is a single point at r²SCAN's peak, on 216 k-points. Its stress is the slope of its energy along that path, with r²SCAN's change to the finer mesh added, so it only estimates its own peak. The runs had no spin, and at the highest stress a start from parallel moments found no lower state. r²SCAN's path was tested near its highest stress, and further back if it was unstable there. The test took the phonons by finite displacements (Phonopy), at the 16 wavevectors of a supercell of 32 atoms with 64 k-points, and long waves in every direction from the elastic constants under that stress. It misses instabilities at other wavevectors, and any that has healed by that strain. Wavevectors are in the conventional cell's reciprocal vectors. A long wave's stiffness isn't given where a phonon at Γ is imaginary. Gaps are those on the k-mesh. There is no spin–orbit coupling, zero-point motion or temperature.", "known_errors": "On the cases calculated so far, the main method missed its check against published measurements, most of them taken from abstracts or at second hand: the limit in tension should be at least the strength of the best whiskers, nanowires and sheets, and was 2.4 times that at the median of 31 axes. But it was over 10% below in 5, mostly fcc metals along [1 1 0], whose measurements are themselves doubtful. Over all, the order was right in 84% of the pairs whose measurements differ by over 30%. In a sample of cases, a finer k-mesh with less smearing moved most peaks by under 1%, but several metals' by up to 7%. Where a curve pauses, the mesh can also decide whether that pause counts as the first peak, and so change the value severalfold. Single points in a second code, our DFT code, on the same structures gave most peak stresses within 2%, and all over 1 GPa within 6%. Where PBEsol's peak was estimated in the same way as HSE06's, as a test, it missed that functional's own by 1% at the median, but by over 10% in a few cases.", "peak_stress_GPa": {"r2SCAN": 36.7, "PBEsol": 35.3, "RPBE": 32.1, "HSE06": 37.4}, "agreement": "The methods span 5.3 GPa, or 15% of their mean size.", "strain_at_the_peak_percent": {"r2SCAN": 50.0, "PBEsol": 47.5, "RPBE": 50.0}, "how_the_path_ends": {"r2SCAN, PBEsol and RPBE": "The stress passes through a smooth peak."}, "earlier_instability": "In r²SCAN the path becomes unstable at about 28.3% strain and 28.8 GPa, which is 78% of its highest stress, by a soft phonon at q = (0, 1, 0). Beyond that the crystal would leave this path. It may fail there, or turn into a less symmetric form that carries more, which wasn't followed.", "peak_stress_over_modulus_under_this_load_r2SCAN": 0.351, "unstrained_crystal": {"space_group": "F-43m (216)", "conventional_cell_to_which_the_indices_refer": {"r2SCAN": {"a_ang": 5.167}, "PBEsol": {"a_ang": 5.135}, "RPBE": {"a_ang": 5.227}}, "modulus_under_this_load_from_the_elastic_constants_r2SCAN_GPa": 104, "the_same_from_a_parabola_through_the_path's_first_three_points_r2SCAN_GPa": 105, "structure_r2SCAN": {"cell_ang": [[2.584, 2.584, 0.0], [0.0, 2.584, 2.584], [2.584, 0.0, 2.584]], "atoms_ang": ["Be 0.000 0.000 0.000", "Se 1.292 1.292 1.292"]}}, "path_r2SCAN": {"columns": ["strain_percent", "stress_GPa", "energy_meV_per_atom", "volume_change_percent", "strain_along_x_percent", "strain_along_y_percent", "the_Be–Se_bond_that_stretches_most_ang", "gap_eV"], "rows": ["0.0 | 0.0 | 0.0 | 0.0 | 0.0 | 0.0 | 2.238 | 3.13", "1.0 | 1.06 | 0.6 | 0.4 | -0.3 | -0.3 | 2.241 | 3.09", "2.5 | 2.68 | 3.6 | 1.1 | -0.7 | -0.7 | 2.246 | 3.02", "5.0 | 5.46 | 14.3 | 2.4 | -1.3 | -1.3 | 2.257 | 2.92", "7.5 | 8.3 | 32.3 | 3.7 | -1.8 | -1.8 | 2.269 | 2.83", "10.0 | 11.1 | 57.4 | 5.2 | -2.2 | -2.2 | 2.283 | 2.74", "12.5 | 13.9 | 89.5 | 6.7 | -2.6 | -2.6 | 2.297 | 2.66", "15.0 | 16.7 | 128.5 | 8.4 | -2.9 | -2.9 | 2.314 | 2.58", "17.5 | 19.3 | 173.9 | 10.1 | -3.2 | -3.2 | 2.331 | 2.5", "20.0 | 21.7 | 225.6 | 12.0 | -3.4 | -3.4 | 2.349 | 2.42", "22.5 | 24.1 | 283.1 | 13.9 | -3.6 | -3.6 | 2.368 | 2.34", "25.0 | 26.2 | 346.0 | 16.0 | -3.7 | -3.7 | 2.388 | 2.26", "27.5 | 28.2 | 414.0 | 18.1 | -3.8 | -3.8 | 2.409 | 2.08", "30.0 | 30.0 | 486.5 | 20.3 | -3.8 | -3.8 | 2.431 | 1.84", "32.5 | 31.5 | 563.2 | 22.6 | -3.8 | -3.8 | 2.453 | 1.52", "35.0 | 32.9 | 643.5 | 25.0 | -3.8 | -3.8 | 2.476 | 1.2", "37.5 | 34.0 | 727.0 | 27.6 | -3.7 | -3.7 | 2.5 | 0.89", "40.0 | 34.9 | 813.3 | 30.2 | -3.5 | -3.5 | 2.525 | 0.59", "42.5 | 35.7 | 901.8 | 32.9 | -3.4 | -3.4 | 2.55 | 0.3", "45.0 | 36.2 | 992.2 | 35.6 | -3.3 | -3.3 | 2.575 | 0.0", "47.5 | 36.5 | 1083.9 | 38.3 | -3.2 | -3.2 | 2.6 | 0.0", "50.0 | 36.7 | 1176.4 | 41.0 | -3.0 | -3.0 | 2.625 | 0.0", "52.5 | 36.6 | 1269.3 | 43.7 | -2.9 | -2.9 | 2.651 | 0.0", "55.0 | 36.4 | 1362.0 | 46.2 | -2.9 | -2.9 | 2.675 | 0.0", "57.5 | 35.9 | 1453.9 | 48.6 | -2.9 | -2.9 | 2.7 | 0.0"]}, "tests_of_stability_r2SCAN": {"columns": ["strain_percent", "lowest_phonon", "stiffness_of_the_softest_long_wave_GPa"], "rows": ["27.5 | 1.35 THz at q = (0, 1, 0) | 7.1", "30.0 | 2.00i THz at q = (0, 1, 0) | 1.7", "32.5 | 3.30i THz at q = (0, 1, 0) | –", "35.0 | 5.01i THz at Γ | –", "37.5 | 6.53i THz at Γ | –", "42.5 | 8.62i THz at Γ | –"]}, "path_PBEsol_strain_percent_and_stress_GPa": "0.0 0.0; 1.0 1.01; 2.5 2.56; 5.0 5.23; 7.5 7.96; 10.0 10.7; 12.5 13.4; 15.0 16.0; 17.5 18.5; 20.0 20.9; 22.5 23.1; 25.0 25.2; 27.5 27.1; 30.0 28.8; 32.5 30.4; 35.0 31.7; 37.5 32.8; 40.0 33.8; 42.5 34.5; 45.0 35.0; 47.5 35.3; 50.0 35.2; 52.5 34.9; 55.0 34.1", "path_RPBE_strain_percent_and_stress_GPa": "0.0 0.0; 1.0 0.98; 2.5 2.49; 5.0 5.05; 7.5 7.64; 10.0 10.2; 12.5 12.7; 15.0 15.1; 17.5 17.4; 20.0 19.6; 22.5 21.6; 25.0 23.5; 27.5 25.2; 30.0 26.7; 32.5 28.0; 35.0 29.1; 37.5 30.1; 40.0 30.8; 42.5 31.4; 45.0 31.8; 47.5 32.0; 50.0 32.1; 52.5 31.9; 55.0 31.6; 57.5 31.1", "at_the_highest_stress_r2SCAN": {"space_group": "I-4m2 (119)", "stresses_xx_yy_zz_yz_xz_xy_GPa_tension_positive": [0.0, 0.0, 36.7, 0.0, 0.0, 0.0], "bonds_in_the_cell_with_their_lengths_unstrained_and_here_ang": ["4 Be–Se: 2.24 to 2.63"], "structure": {"cell_ang": [[2.505, 2.505, 0.0], [0.0, 2.505, 3.875], [2.505, 0.0, 3.875]], "atoms_ang": ["Be 0.000 0.000 0.000", "Se 1.252 1.252 1.938"]}}, "gaps_there_on_HSE06's_mesh_eV": {"HSE06": 0.0, "r2SCAN": 0.0}, "run_times": ["r²SCAN relaxation of the crystal, in VASP (2 atoms): 101 s on 16 vCPUs (AMD EPYC).", "r²SCAN relaxations along the path, in VASP (2 atoms): 741 s on 16 vCPUs (AMD EPYC).", "r²SCAN single point at the peak, and a trial of moments, in VASP (2 atoms): 166 s on 16 vCPUs (AMD EPYC).", "HSE06 single point at the peak, in VASP (2 atoms): 386 s on 32 vCPUs (AMD EPYC).", "r²SCAN single point at the peak, in VASP (2 atoms): 21 s on 16 vCPUs (AMD EPYC).", "r²SCAN phonons and stiffness of the unstrained crystal, in VASP (32 atoms): 824 s on 32 vCPUs (Intel Xeon).", "r²SCAN phonons and stiffness of the strained crystal, in VASP, 6 runs (32 atoms): 829 to 1,295 s each on 32 vCPUs (AMD EPYC, Intel Xeon).", "PBEsol relaxation of the crystal, in VASP (2 atoms): 18 s on 16 vCPUs (Intel Xeon).", "PBEsol relaxations along the path, in VASP (2 atoms): 327 s on 16 vCPUs (Intel Xeon).", "RPBE relaxation of the crystal, in VASP (2 atoms): 14 s on 16 vCPUs (AMD EPYC).", "RPBE relaxations along the path, in VASP (2 atoms): 416 s on 16 vCPUs (Intel Xeon)."]}